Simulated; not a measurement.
{"formula": "RbPb2Cl5", "space_group": "P2_1/c", "property": "relaxed structure and ground state", "method": {"name": "revPBE+D3", "program": "dft", "in_general": "The crystal is relaxed with density functional theory in a plane-wave PAW code, using revPBE+D3, with spin. That is revPBE, a GGA functional, with the D3(BJ) correction for dispersion forces. DFT starts from a learned potential's guess (PET-MAD or PET-OMat) where that lies near the starting structure, and from the starting structure too where the guess goes far. A few collinear magnetic orders are tried wherever a moment survives, and the relaxation keeps the starting symmetry unless such an order lowers it. All this is at 0 K, for perfectly ordered crystals, without zero-point energy, spin–orbit coupling or a Hubbard U.", "caveats": ["Spin–orbit coupling, which is left out, may narrow this gap. In our tests on 186 insulators with lead, pooled over methods from PBE and r²SCAN to hybrids and G₀W₀, it took 0.3 eV off the gap in the median, and up to 1.4."]}, "values": {"volume_Å3_per_atom": 28.45, "density_g_per_cm3": 4.94, "formation_energy_eV_per_atom": -1.557, "band_gap_eV": 3.72, "least_direct_gap_eV": 3.85, "magnetic_order": "none"}, "structure": {"cell": {"a": 9.048, "b": 7.988, "c": 12.596, "beta": 90.17}, "sites": [["Rb", "4e", 0.0099, 0.0601, 0.3316], ["Pb", "4e", 0.2508, 0.5621, 0.4944], ["Pb", "4e", 0.4949, -0.016, 0.6743], ["Cl", "4e", 0.0398, 0.1796, 0.0756], ["Cl", "4e", 0.2815, 0.1542, 0.8117], ["Cl", "4e", 0.2739, 0.6858, 0.7197], ["Cl", "4e", 0.2851, 0.5424, 0.998], ["Cl", "4e", 0.4577, 0.1674, 0.0969]], "relaxed_in": "revPBE+D3", "starting_structure": "a guess, made by putting other elements into another crystal's structure, and relaxing or resizing it with learned potentials", "before_relaxation": {"space_group": "P2_1/c", "cell": {"a": 9.014, "b": 8.106, "c": 12.666, "beta": 90.12}, "sites": [["Rb", "4e", 0.0114, 0.0579, 0.3317], ["Pb", "4e", 0.2475, 0.5637, 0.4949], ["Pb", "4e", 0.4895, 0.0015, 0.6751], ["Cl", "4e", 0.0392, 0.1801, 0.0738], ["Cl", "4e", 0.2688, 0.1462, 0.8108], ["Cl", "4e", 0.2717, 0.6862, 0.7178], ["Cl", "4e", 0.2874, 0.5456, 0.9974], ["Cl", "4e", 0.4582, 0.1634, 0.1008]]}}, "notes_on_the_results": {"notes": ["Relaxed RbPb₂Cl₅: space group P2_1/c, 32 atoms in the primitive cell, 28.45 Å³ per atom, 4.94 g/cm³", "Neighbours: Rb has 9 Cl at 3.29 to 3.72 Å. Pb1 has 7 Cl at 2.89 to 3.18 Å. Pb2 has 8 Cl at 2.92 to 3.33 Å. Cl1 has 2 Pb at 2.90 and 2.93 Å (106° apart) and 3 Rb (1 at 3.29, 1 at 3.38 and 1 at 3.72 Å). Cl2 has 3 Pb (1 at 2.89, 1 at 2.93 and 1 at 3.33 Å, the nearest two 105° apart) and 2 Rb at 3.36 and 3.62 Å. Cl3 and Cl4 have 3 Pb at 2.92 to 3.18 Å and 2 Rb at 3.34 to 3.43 Å. Cl5 has 4 Pb at 2.92 to 3.15 Å.", "Formation energy: −1.557 eV per atom, from bcc Rb (space group Im-3m), fcc Pb (space group Fm-3m) and Cl₂ molecules.", "Magnetism: no moments survive from a start with parallel spins.", "Band gap (revPBE+D3): 3.72 eV, indirect, from Γ to the zone-boundary point k = (0, 0.5, 0.5). The least direct gap is 3.85 eV, at a point near k = (0.09, 0.29, 0.2). Spin–orbit coupling, which is left out, may narrow this gap. In our tests on 186 insulators with lead, pooled over methods from PBE and r²SCAN to hybrids and G₀W₀, it took 0.3 eV off the gap in the median, and up to 1.4. Here k is in the reciprocal axes of the conventional cell."]}, "run_times": {"this_calculation": ["The learned potential PET-MAD, first guess at the structure, which DFT may not use (32 atoms): 14 s on 4 vCPUs (AMD EPYC).", "revPBE+D3 single point (32 atoms, 12 k-points, spin-polarised): 45 s on 4 vCPUs (Intel Xeon).", "revPBE+D3 relaxation, 2 runs (32 atoms): 13 s (12 k-points, 7 steps) and 21 s (48 k-points, 2 steps) on 16 vCPUs.", "revPBE+D3 single point with band energies, 3 runs (32 atoms, 12 k-points): from 19 s (bands at 29 k-points) to 31 s (bands at 59 k-points) on 16 vCPUs, summing to 72 s.", "s-dftd3, D3 dispersion energies at several volumes (32 atoms): 1 s on 4 vCPUs (AMD EPYC).", "Together these used 32 vCPU-minutes."]}}